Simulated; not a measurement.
{"series": "The ideal strength of C54 crystals in shear on (0 0 1) along [1 1 0]", "what_changes": "the crystal", "about": "These values are gathered from the members' own records, and the series may have further members that aren't given here. A pair of members is compared in the methods that have both. The methods disagree on it if two put it in opposite orders, each by more than any stated margin, and it's otherwise too close to tell if one is within that margin. Signs are counted likewise. A percentage is null where the mean size is within the margin. Agreement between methods doesn't show that they're right.", "quantities": [{"quantity": "the peak stress, in GPa", "methods_and_checks": [{"for": ["C54 TiSi2"], "about": "The ideal strength is the first peak of the true stress against the engineering strain, along a path that keeps the cell's periodicity and the symmetry that the load leaves. It is an upper bound for a crystal with no defects, and real ones usually fail far below it. Each functional followed its own path in VASP 6.6.1 (a patched build). On the cases calculated so far, the main method missed its check against published measurements, most of them taken from abstracts or at second hand: a crystal's lowest limit in shear differed from the stress at an indenter's first pop-in by 38% (1.9 GPa) at the median of 22 crystals, and was the higher in 12, and the order was right in 83% of the pairs whose measurements differ by over 30%."}, {"for": ["C54 RuAl2"], "about": "The ideal strength is the first peak of the true stress against the engineering strain, along a path that keeps the cell's periodicity and the symmetry that the load leaves. It is an upper bound for a crystal with no defects, and real ones usually fail far below it. Each functional followed its own path in VASP 6.6.1 (a patched build), but any value of HSE06's is an estimate from a single point. On the cases calculated so far, the main method missed its check against published measurements, most of them taken from abstracts or at second hand: a crystal's lowest limit in shear differed from the stress at an indenter's first pop-in by 38% (1.9 GPa) at the median of 22 crystals, and was the higher in 12, and the order was right in 83% of the pairs whose measurements differ by over 30%."}], "members": [{"member": "C54 TiSi2", "r2SCAN": 16.7, "PBEsol": 16.3, "RPBE": 14.7}, {"member": "C54 RuAl2", "r2SCAN": 15.4, "PBEsol": 14.4, "RPBE": 13.3, "HSE06": 18.1}], "agreement": {"margin": 0.2, "all methods": {"on_each_member's_sign": {"agree": 2, "disagree": 0}, "on_each_pair's_order": {"agree": 1, "disagree": 0}}, "PBEsol against r2SCAN": {"on_each_member's_sign": {"agree": 2, "disagree": 0}, "on_each_pair's_order": {"agree": 1, "disagree": 0}, "mean_difference": -0.7, "mean_absolute_difference_as_percent_of_the_mean_size": 4.4, "mean_absolute_difference_in_changes_between_members_as_percent_of_their_mean_size": 46.2}, "RPBE against r2SCAN": {"on_each_member's_sign": {"agree": 2, "disagree": 0}, "on_each_pair's_order": {"agree": 1, "disagree": 0}, "mean_difference": -2.05, "mean_absolute_difference_as_percent_of_the_mean_size": 12.8, "mean_absolute_difference_in_changes_between_members_as_percent_of_their_mean_size": 7.7}}}, {"quantity": "the strain at the peak, in per cent", "methods_and_checks": [{"for": ["C54 TiSi2"], "about": "The ideal strength is the first peak of the true stress against the engineering strain, along a path that keeps the cell's periodicity and the symmetry that the load leaves. It is an upper bound for a crystal with no defects, and real ones usually fail far below it. Each functional followed its own path in VASP 6.6.1 (a patched build). On the cases calculated so far, the main method missed its check against published measurements, most of them taken from abstracts or at second hand: a crystal's lowest limit in shear differed from the stress at an indenter's first pop-in by 38% (1.9 GPa) at the median of 22 crystals, and was the higher in 12, and the order was right in 83% of the pairs whose measurements differ by over 30%."}, {"for": ["C54 RuAl2"], "about": "The ideal strength is the first peak of the true stress against the engineering strain, along a path that keeps the cell's periodicity and the symmetry that the load leaves. It is an upper bound for a crystal with no defects, and real ones usually fail far below it. Each functional followed its own path in VASP 6.6.1 (a patched build), but any value of HSE06's is an estimate from a single point. On the cases calculated so far, the main method missed its check against published measurements, most of them taken from abstracts or at second hand: a crystal's lowest limit in shear differed from the stress at an indenter's first pop-in by 38% (1.9 GPa) at the median of 22 crystals, and was the higher in 12, and the order was right in 83% of the pairs whose measurements differ by over 30%."}], "members": [{"member": "C54 TiSi2", "r2SCAN": 23.6, "PBEsol": 23.6, "RPBE": 23.4}, {"member": "C54 RuAl2", "r2SCAN": 28.0, "PBEsol": 28.0, "RPBE": 28.0}], "agreement": {"margin": 2.0, "all methods": {"on_each_member's_sign": {"agree": 2, "disagree": 0}, "on_each_pair's_order": {"agree": 1, "disagree": 0}}, "PBEsol against r2SCAN": {"on_each_member's_sign": {"agree": 2, "disagree": 0}, "on_each_pair's_order": {"agree": 1, "disagree": 0}, "mean_difference": 0.0, "mean_absolute_difference_as_percent_of_the_mean_size": 0.0, "mean_absolute_difference_in_changes_between_members_as_percent_of_their_mean_size": 0.0}, "RPBE against r2SCAN": {"on_each_member's_sign": {"agree": 2, "disagree": 0}, "on_each_pair's_order": {"agree": 1, "disagree": 0}, "mean_difference": -0.1, "mean_absolute_difference_as_percent_of_the_mean_size": 0.4, "mean_absolute_difference_in_changes_between_members_as_percent_of_their_mean_size": 4.5}}}]}